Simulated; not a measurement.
{"series": "Ordered monolayers: R–PO(OH)₂ → RPO₃H* + ½ H₂; bare Pt(111); 2.50 molecules per nm²", "what_changes": "the tail", "about": "These values are gathered from the members' own records, and the series may have further members that aren't given here. A pair of members is compared in the methods that have both. The methods disagree on it if two put it in opposite orders, each by more than any stated margin, and it's otherwise too close to tell if one is within that margin. Signs are counted likewise. A percentage is null where the mean size is within the margin. Agreement between methods doesn't show that they're right.", "quantities": [{"quantity": "the energy of the equation, per molecule, in eV", "methods_and_checks": ["Plane-wave PAW DFT in VASP 6.6.1, at 0 K with no vibrations. rev-vdW-DF2 relaxed the structures, and r²SCAN+rVV10, optB88-vdW and BEEF-vdW are single points on those. These calculations missed our marks against measured monolayers, as their changes of work function are off by 69 to 87%, mostly too negative, and their energies are unchecked. A second, harder search of 55 random layers found a packing over 0.1 eV lower for 3 of them, by up to 0.3 eV (16%). It moved their changes of work function, which depend strongly on the packing, by about 0.14 eV (12%) on average, and by up to 1.6 eV."], "members": [{"member": "R = 1H,1H,2H,2H-perfluorohexyl", "rev-vdW-DF2": -1.2, "r²SCAN+rVV10": -1.53, "optB88-vdW": -1.54, "BEEF-vdW": -0.78}, {"member": "R = 1H,1H,2H,2H-perfluorodecyl", "rev-vdW-DF2": -1.38, "r²SCAN+rVV10": -1.81, "optB88-vdW": -1.94, "BEEF-vdW": -1.05}], "agreement": {"margin": 0.1, "all methods": {"on_each_member's_sign": {"agree": 2, "disagree": 0}, "on_each_pair's_order": {"agree": 1, "disagree": 0}}, "r²SCAN+rVV10 against rev-vdW-DF2": {"on_each_member's_sign": {"agree": 2, "disagree": 0}, "on_each_pair's_order": {"agree": 1, "disagree": 0}, "mean_difference": -0.38, "mean_absolute_difference_as_percent_of_the_mean_size": 29.5, "mean_absolute_difference_in_changes_between_members_as_percent_of_their_mean_size": 55.6}, "optB88-vdW against rev-vdW-DF2": {"on_each_member's_sign": {"agree": 2, "disagree": 0}, "on_each_pair's_order": {"agree": 1, "disagree": 0}, "mean_difference": -0.45, "mean_absolute_difference_as_percent_of_the_mean_size": 34.9, "mean_absolute_difference_in_changes_between_members_as_percent_of_their_mean_size": 122.2}, "BEEF-vdW against rev-vdW-DF2": {"on_each_member's_sign": {"agree": 2, "disagree": 0}, "on_each_pair's_order": {"agree": 1, "disagree": 0}, "mean_difference": 0.375, "mean_absolute_difference_as_percent_of_the_mean_size": 29.1, "mean_absolute_difference_in_changes_between_members_as_percent_of_their_mean_size": 50.0}}}, {"quantity": "the change of work function, in eV", "methods_and_checks": ["Plane-wave PAW DFT in VASP 6.6.1, at 0 K with no vibrations. rev-vdW-DF2 relaxed the structures, and r²SCAN+rVV10, optB88-vdW and BEEF-vdW are single points on those. These calculations missed our marks against measured monolayers, as their changes of work function are off by 69 to 87%, mostly too negative, and their energies are unchecked. A second, harder search of 55 random layers found a packing over 0.1 eV lower for 3 of them, by up to 0.3 eV (16%). It moved their changes of work function, which depend strongly on the packing, by about 0.14 eV (12%) on average, and by up to 1.6 eV."], "members": [{"member": "R = 1H,1H,2H,2H-perfluorohexyl", "rev-vdW-DF2": -0.23, "r²SCAN+rVV10": -0.18, "optB88-vdW": -0.18, "BEEF-vdW": -0.08}, {"member": "R = 1H,1H,2H,2H-perfluorodecyl", "rev-vdW-DF2": -0.13, "r²SCAN+rVV10": -0.09, "optB88-vdW": -0.11, "BEEF-vdW": 0.02}], "agreement": {"margin": 0.3, "all methods": {"on_each_member's_sign": {"agree": 0, "disagree": 0, "too_close_to_tell": 2}, "on_each_pair's_order": {"agree": 0, "disagree": 0, "too_close_to_tell": 1}}, "r²SCAN+rVV10 against rev-vdW-DF2": {"on_each_member's_sign": {"agree": 0, "disagree": 0, "too_close_to_tell": 2}, "on_each_pair's_order": {"agree": 0, "disagree": 0, "too_close_to_tell": 1}, "mean_difference": 0.045, "mean_absolute_difference_as_percent_of_the_mean_size": null, "mean_absolute_difference_in_changes_between_members_as_percent_of_their_mean_size": null}, "optB88-vdW against rev-vdW-DF2": {"on_each_member's_sign": {"agree": 0, "disagree": 0, "too_close_to_tell": 2}, "on_each_pair's_order": {"agree": 0, "disagree": 0, "too_close_to_tell": 1}, "mean_difference": 0.035, "mean_absolute_difference_as_percent_of_the_mean_size": null, "mean_absolute_difference_in_changes_between_members_as_percent_of_their_mean_size": null}, "BEEF-vdW against rev-vdW-DF2": {"on_each_member's_sign": {"agree": 0, "disagree": 0, "too_close_to_tell": 2}, "on_each_pair's_order": {"agree": 0, "disagree": 0, "too_close_to_tell": 1}, "mean_difference": 0.15, "mean_absolute_difference_as_percent_of_the_mean_size": null, "mean_absolute_difference_in_changes_between_members_as_percent_of_their_mean_size": null}}}]}